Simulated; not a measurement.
{"material": "Im-3m W(100) on Fm-3m MgO(100)", "family": "metals on semiconductors and insulators", "design": {"substrate": "MgO", "film": "W", "fit": 1}, "method": "One abrupt interface between two stoichiometric slabs in vacuum, at 0 K, with the film strained to the substrate. Indices are on the axes of each space group's standard setting. Each crystal was relaxed beforehand in r²SCAN+rVV10 in VASP. The learned potential PET-MAD ranked its faces and endings, and with D3 chose the arrangement, and but for magnetic metals and some other magnets set the film's thinning and inner displacements and each slab's far face, which DFT holds as they are. r²SCAN+rVV10 in our DFT code (PAW, 480 eV, dipole correction) relaxed up to 6 Å on each side of the interface, and the same atoms of each slab alone, for up to three pairs of endings. The values are those of the pair with the highest work of separation less the cost of its two cuts, which is the potential's less what the bare slabs gain in DFT. Band edges are those of the unstrained bulk crystals in HSE06, plus any spin–orbit shift from r²SCAN in VASP, lined up by the atoms' potentials in each slab's middle, and followed to the interface along any field there.", "check_against_measurements": {"summary": "The barriers were compared with published measurements on 249 pairs, whatever face was measured and with a pair's two barriers related by its measured gap, and were 0.45 eV off for electrons and 0.53 for holes (root mean square), with the largest misses on wide gaps. Their differences between two substrates under one metal beat predicting none, though for electrons only narrowly without the gaps of over 5 eV, but those between two metals on one substrate didn't: they were 0.44 eV off against 0.38, though 70% of those measured at 0.2 eV or more had the right sign. The works were compared with those of 62 pairs, mostly from liquid drops on ceramics or glass and then raised by 28% (the median by which the solid metals' calculated surface energies exceed their liquids' measured surface tensions), and were 0.76 J/m² too high on average, most of all on nitrides, SiC and diamond, and their differences were worse than predicting none (1.04 against 0.54 J/m²). The dipole is unchecked. Where two metals' barriers were calculated to differ by 0.65 eV or more, the measured difference was typically a third of that, so a ranking of metals is the calculation's, and may not hold in real contacts. The 25 electron barriers that were calculated at 0.6 eV or less, with 1.5 eV or more for holes, were 0.5 eV too low on average. About a fifth of the library was added after this comparison: most of its magnets, ordered alloys and semimetals, every crystal of over 24 atoms, and those with Pr, Nd or a noble gas. Eleven electron barriers with those metals, seven of them Cr's, were then 0.77 eV off, or 0.43 without Cr on BN, which was 2.2 eV too low. Three more were stopped unfinished.", "properties": {"electron barrier": {"bar": "missed, with an error in a change of substrate of 0.63 eV, against a bar of 0.40 and 1.31 for predicting no change", "least_change_taken_as_resolved": "0.65 eV"}, "hole barrier": {"bar": "missed, with an error in a change of substrate of 0.80 eV, against a bar of 0.40 and 1.71 for predicting no change", "least_change_taken_as_resolved": "0.8 eV"}}, "failed": {"a barrier's change between two metals on one substrate": "an error of 0.44 eV, against a bar of 0.40 and 0.38 for predicting no change", "work of separation": "an error in a change of 1.04 J/m², against a bar of 0.45 and 0.54 for predicting no change"}}, "known_limit": "Against measurements of liquid metals on crystals with a gap, this method's works of separation did worse than predicting no change. They are those of ideal, clean faces, and can be many times the measured ones, above all on diamond, SiC and nitrides. Our DFT code often warns that a k-mesh, which is shifted off Γ, lacks the crystal's symmetry. For 107 bulk crystals with that warning, the HSE06 gaps were within 0.1 eV of VASP's. Its effect on the slabs is untested.", "warnings": ["Nothing tests how far the two crystals would react in time, or whether this interface could be grown. Other faces, endings or oxygen contents can give very different values."], "substrate": {"formula": "MgO", "space_group": "Fm-3m", "lattice_lengths_A": [4.185, 4.185, 4.185], "face": "(100)", "cells_in_the_ending": 1, "outer_planes_before_relaxing": "MgO, MgO at 2.1 Å", "on_the_relaxed_bare_face": "each element's outermost atom lies at a depth of 0.0 Å for O and 0.0 Å for Mg", "hse06_gap_eV": 6.69, "r2scan_rvv10_gap_without_spin_orbit_coupling_eV": 5.78, "spin_orbit_coupling_included": false, "bare_ionisation_energy_eV": 6.3, "bare_electron_affinity_eV": -0.39}, "film": {"formula": "W", "space_group": "Im-3m", "lattice_lengths_A": [3.159, 3.159, 3.159], "face": "(100)", "cells_in_the_ending": 1, "outer_planes_before_relaxing": "W, W at 1.6 Å", "note": "The lattice lengths are the unstrained crystal's, and the bare levels the strained film's.", "bare_work_function_eV": 4.5}, "fit": "8 cells of W(100) on 9 of MgO(100), with [011] along [011], in 78.8 Å² and 226 atoms; the film is strained by −0.6% and −0.6% in the plane and +0.6% along its normal", "values": {"electron_barrier_eV": 2.37, "hole_barrier_eV": 4.32, "work_of_separation_J_per_m2": 0.96, "shortest_distance_across_A": 2.36, "interface_dipole_eV": 2.52}, "standard_errors": {}, "definitions": {"electron_barrier_eV": "The substrate's conduction edge less the Fermi level.", "hole_barrier_eV": "The Fermi level less the substrate's valence edge.", "work_of_separation_J_per_m2": "The energy to part the interface into two relaxed slabs, with the film still strained.", "shortest_distance_across_A": "The shortest distance between an atom of the substrate and one of the film.", "interface_dipole_eV": "How far joining raises the film's levels against the substrate's, from where a common vacuum level puts them."}, "search": ["the learned potential PET-MAD, with D3's dispersion, relaxed 32 placings, and has a work of separation of 1.16 J/m² for this one", "MgO ends, before relaxing and in one cell of its face, in MgO, MgO at 2.1 Å"], "other_endings": [], "bonding": "shortest distance across 2.36 Å (W–O, the film's atom first); contacts within 1.17 times their covalent radii and 0.7 Å of both atoms' shortest: W–O 7.6 per nm² at 2.36–2.62 Å, W–Mg 15.2 per nm² at 2.82–3.11 Å", "structure": {"cell_A": [[8.877, 0.0, 0.0], [0.0, 8.877, 0.0], [0.0, 0.0, 44.8]], "symbols": "Mg O Mg O Mg O Mg O Mg O Mg O Mg O Mg O Mg O Mg O Mg O Mg O Mg O Mg O Mg O Mg O Mg O Mg O Mg O Mg O Mg O Mg O Mg O Mg O Mg O Mg O Mg O Mg O Mg O Mg O Mg O Mg O Mg O Mg O Mg O Mg O Mg O Mg O Mg O Mg O Mg O Mg O Mg O Mg O Mg O Mg O Mg O Mg O Mg O Mg O Mg O Mg O Mg O Mg O Mg O Mg O Mg O Mg O Mg O Mg O Mg O Mg O Mg O Mg O Mg O Mg O Mg O Mg O Mg O Mg O Mg O Mg O Mg O Mg O Mg O Mg O Mg O Mg O Mg O Mg O Mg O W W W W W W W W W W W W W W W W W W W W W W W W W W W W W W W W W W W W W W W W W W W W W W W W W W W W W W W W W W W W W W W W", "substrate_atoms": 162, "positions_from_the_learned_potential_A": [[8.87, 8.88, 7.28], [1.48, 1.48, 7.26], [1.48, 1.48, 9.37], [8.87, 8.88, 9.39], [2.96, 2.96, 11.46], [1.48, 1.48, 11.48], [1.48, 1.48, 13.56], [0.0, 2.96, 13.56], [0.0, 0.0, 15.65], [1.48, 1.48, 15.65], [1.48, 1.48, 17.75], [2.96, 0.0, 17.75], [0.0, 0.0, 19.84], [1.48, 1.48, 19.83], [1.48, 1.5, 21.95], [0.03, 0.0, 21.92], [0.01, 8.86, 24.05], [1.47, 1.52, 24.04], [8.87, 2.96, 7.28], [1.48, 4.44, 7.26], [1.48, 4.44, 9.37], [8.87, 2.96, 9.39], [2.96, 5.92, 11.46], [1.48, 4.44, 11.48], [1.48, 4.44, 13.56], [0.0, 5.92, 13.56], [0.0, 2.96, 15.65], [1.48, 4.44, 15.65], [1.48, 4.44, 17.75], [2.96, 2.96, 17.75], [8.88, 2.96, 19.84], [1.48, 4.44, 19.83], [1.49, 4.43, 21.92], [8.85, 2.96, 21.92], [8.88, 2.98, 24.05], [1.48, 4.44, 23.9], [8.87, 5.92, 7.28], [1.48, 7.4, 7.26], [1.48, 7.4, 9.37], [8.87, 5.92, 9.39], [2.96, 8.88, 11.46], [1.48, 7.4, 11.48], [1.48, 7.4, 13.56], [0.0, 8.88, 13.56], [0.0, 5.92, 15.65], [1.48, 7.4, 15.65], [1.48, 7.4, 17.75], [2.96, 5.92, 17.75], [0.0, 5.92, 19.84], [1.48, 7.4, 19.82], [1.47, 7.39, 21.91], [0.0, 5.92, 21.9], [0.0, 5.92, 24.02], [1.46, 7.38, 24.13], [2.96, 8.88, 7.28], [4.44, 1.48, 7.26], [4.44, 1.48, 9.37], [2.96, 8.88, 9.39], [5.92, 2.96, 11.46], [4.44, 1.48, 11.48], [4.44, 1.48, 13.56], [2.96, 2.96, 13.56], [2.96, 0.0, 15.65], [4.44, 1.48, 15.65], [4.44, 1.48, 17.75], [5.92, 8.88, 17.75], [2.96, 0.0, 19.85], [4.44, 1.48, 19.83], [4.44, 1.48, 21.95], [2.95, 8.87, 21.96], [2.94, 8.86, 24.05], [4.44, 1.48, 24.06], [2.96, 2.96, 7.28], [4.44, 4.44, 7.26], [4.44, 4.44, 9.37], [2.96, 2.96, 9.39], [5.92, 5.92, 11.46], [4.44, 4.44, 11.48], [4.44, 4.44, 13.56], [2.96, 5.92, 13.56], [2.96, 2.96, 15.65], [4.44, 4.44, 15.65], [4.44, 4.44, 17.75], [5.92, 2.96, 17.75], [2.96, 2.96, 19.84], [4.44, 4.44, 19.83], [4.42, 4.44, 21.95], [2.97, 2.95, 21.91], [2.96, 2.97, 24.1], [4.4, 4.46, 24.04], [2.96, 5.92, 7.28], [4.44, 7.4, 7.26], [4.44, 7.4, 9.37], [2.96, 5.92, 9.39], [5.92, 8.88, 11.46], [4.44, 7.4, 11.48], [4.44, 7.4, 13.56], [2.96, 8.88, 13.56], [2.96, 5.92, 15.65], [4.44, 7.4, 15.65], [4.44, 7.4, 17.75], [5.92, 5.92, 17.75], [2.96, 5.92, 19.84], [4.44, 7.4, 19.83], [4.46, 7.4, 21.95], [2.96, 5.95, 21.92], [2.95, 5.92, 24.05], [4.49, 7.38, 24.04], [5.92, 8.88, 7.28], [7.4, 1.48, 7.26], [7.4, 1.48, 9.37], [5.92, 8.88, 9.39], [8.88, 2.96, 11.46], [7.4, 1.48, 11.48], [7.4, 1.48, 13.56], [5.92, 2.96, 13.56], [5.92, 0.0, 15.65], [7.4, 1.48, 15.65], [7.4, 1.48, 17.75], [8.88, 0.0, 17.75], [5.92, 0.0, 19.84], [7.4, 1.48, 19.83], [7.4, 1.46, 21.94], [5.91, 0.01, 21.91], [5.93, 8.87, 24.1], [7.42, 1.44, 24.04], [5.92, 2.96, 7.28], [7.4, 4.44, 7.26], [7.4, 4.44, 9.37], [5.92, 2.96, 9.39], [8.88, 5.92, 11.46], [7.4, 4.44, 11.48], [7.4, 4.44, 13.56], [5.92, 5.92, 13.56], [5.92, 2.96, 15.65], [7.4, 4.44, 15.65], [7.4, 4.44, 17.75], [8.88, 2.96, 17.75], [5.92, 2.96, 19.85], [7.4, 4.44, 19.82], [7.41, 4.45, 21.91], [5.93, 2.97, 21.96], [5.94, 2.98, 24.05], [7.43, 4.46, 24.13], [5.92, 5.92, 7.28], [7.4, 7.4, 7.26], [7.4, 7.4, 9.37], [5.92, 5.92, 9.39], [8.88, 8.88, 11.46], [7.4, 7.4, 11.48], [7.4, 7.4, 13.56], [5.92, 8.88, 13.56], [5.92, 5.92, 15.65], [7.4, 7.4, 15.65], [7.4, 7.4, 17.75], [8.88, 5.92, 17.75], [5.92, 5.91, 19.84], [7.4, 7.4, 19.83], [7.39, 7.4, 21.92], [5.92, 5.89, 21.92], [5.94, 5.91, 24.05], [7.41, 7.39, 23.9], [5.56, 0.36, 37.54], [7.78, 0.36, 36.13], [5.55, 0.36, 34.47], [7.77, 0.36, 32.92], [5.56, 0.36, 31.34], [7.79, 0.35, 29.76], [5.6, 0.32, 28.26], [5.39, 2.42, 26.79], [1.12, 0.36, 37.54], [3.34, 0.36, 36.13], [1.12, 0.36, 34.47], [3.33, 0.36, 32.92], [1.11, 0.35, 31.31], [3.32, 0.35, 29.79], [1.1, 0.33, 28.12], [1.21, 2.38, 26.64], [3.34, 7.02, 37.54], [5.56, 7.02, 36.13], [3.34, 7.02, 34.47], [5.55, 7.02, 32.92], [3.33, 7.01, 31.31], [5.57, 7.0, 29.76], [3.31, 7.0, 28.13], [3.5, 0.52, 26.8], [5.56, 4.8, 37.54], [7.78, 4.8, 36.13], [5.55, 4.8, 34.47], [7.77, 4.8, 32.92], [5.56, 4.81, 31.31], [7.79, 4.82, 29.72], [5.59, 4.82, 28.12], [5.35, 7.12, 26.64], [7.78, 7.02, 37.54], [1.12, 7.02, 36.13], [7.77, 7.02, 34.47], [1.12, 7.02, 32.92], [7.78, 7.01, 31.29], [1.1, 7.0, 29.72], [7.78, 7.02, 27.95], [7.68, 0.56, 26.65], [1.12, 4.8, 37.54], [3.34, 4.8, 36.13], [1.12, 4.8, 34.47], [3.33, 4.8, 32.92], [1.11, 4.81, 31.29], [3.32, 4.81, 29.76], [1.11, 4.81, 27.95], [1.19, 7.09, 26.55], [3.34, 2.58, 37.54], [5.56, 2.58, 36.13], [3.34, 2.58, 34.47], [5.55, 2.58, 32.92], [3.33, 2.59, 31.33], [5.57, 2.59, 29.79], [3.29, 2.63, 28.25], [3.54, 4.71, 26.64], [7.78, 2.58, 37.54], [1.12, 2.58, 36.13], [7.77, 2.58, 34.47], [1.12, 2.58, 32.92], [7.78, 2.59, 31.31], [1.1, 2.6, 29.76], [7.79, 2.61, 28.12], [7.71, 4.73, 26.54]], "relaxed_positions_A": [[8.87, 8.88, 7.28], [1.48, 1.48, 7.26], [1.48, 1.48, 9.37], [8.87, 8.88, 9.39], [2.96, 2.96, 11.46], [1.48, 1.48, 11.48], [1.48, 1.48, 13.56], [0.0, 2.96, 13.56], [0.0, 0.0, 15.65], [1.48, 1.48, 15.65], [1.48, 1.48, 17.75], [2.96, 0.0, 17.75], [0.0, 0.0, 19.85], [1.48, 1.48, 19.85], [1.48, 1.5, 21.96], [0.03, 0.0, 21.95], [0.0, 8.85, 24.07], [1.46, 1.53, 24.1], [8.87, 2.96, 7.28], [1.48, 4.44, 7.26], [1.48, 4.44, 9.37], [8.87, 2.96, 9.39], [2.96, 5.92, 11.46], [1.48, 4.44, 11.48], [1.48, 4.44, 13.56], [0.0, 5.92, 13.56], [0.0, 2.96, 15.65], [1.48, 4.44, 15.65], [1.48, 4.44, 17.75], [2.96, 2.96, 17.75], [8.88, 2.96, 19.85], [1.48, 4.44, 19.84], [1.48, 4.44, 21.94], [8.84, 2.96, 21.95], [8.87, 2.98, 24.07], [1.47, 4.45, 23.92], [8.87, 5.92, 7.28], [1.48, 7.4, 7.26], [1.48, 7.4, 9.37], [8.87, 5.92, 9.39], [2.96, 8.88, 11.46], [1.48, 7.4, 11.48], [1.48, 7.4, 13.56], [0.0, 8.88, 13.56], [0.0, 5.92, 15.65], [1.48, 7.4, 15.65], [1.48, 7.4, 17.75], [2.96, 5.92, 17.75], [0.0, 5.92, 19.84], [1.48, 7.4, 19.84], [1.47, 7.39, 21.92], [-0.0, 5.92, 21.93], [0.0, 5.92, 24.06], [1.46, 7.38, 24.25], [2.96, 8.88, 7.28], [4.44, 1.48, 7.26], [4.44, 1.48, 9.37], [2.96, 8.88, 9.39], [5.92, 2.96, 11.46], [4.44, 1.48, 11.48], [4.44, 1.48, 13.56], [2.96, 2.96, 13.56], [2.96, 0.0, 15.65], [4.44, 1.48, 15.65], [4.44, 1.48, 17.75], [5.92, 8.88, 17.75], [2.96, 0.0, 19.85], [4.44, 1.48, 19.85], [4.44, 1.48, 21.95], [2.94, 8.86, 21.99], [2.96, 8.88, 24.06], [4.44, 1.48, 24.0], [2.96, 2.96, 7.28], [4.44, 4.44, 7.26], [4.44, 4.44, 9.37], [2.96, 2.96, 9.39], [5.92, 5.92, 11.46], [4.44, 4.44, 11.48], [4.44, 4.44, 13.56], [2.96, 5.92, 13.56], [2.96, 2.96, 15.65], [4.44, 4.44, 15.65], [4.44, 4.44, 17.75], [5.92, 2.96, 17.75], [2.96, 2.96, 19.85], [4.44, 4.44, 19.85], [4.42, 4.44, 21.96], [2.97, 2.95, 21.93], [2.96, 2.97, 24.1], [4.39, 4.46, 24.09], [2.96, 5.92, 7.28], [4.44, 7.4, 7.26], [4.44, 7.4, 9.37], [2.96, 5.92, 9.39], [5.92, 8.88, 11.46], [4.44, 7.4, 11.48], [4.44, 7.4, 13.56], [2.96, 8.88, 13.56], [2.96, 5.92, 15.65], [4.44, 7.4, 15.65], [4.44, 7.4, 17.75], [5.92, 5.92, 17.75], [2.96, 5.92, 19.85], [4.44, 7.4, 19.85], [4.46, 7.4, 21.97], [2.96, 5.95, 21.95], [2.93, 5.92, 24.07], [4.49, 7.37, 24.1], [5.92, 8.88, 7.28], [7.4, 1.48, 7.26], [7.4, 1.48, 9.37], [5.92, 8.88, 9.39], [8.88, 2.96, 11.46], [7.4, 1.48, 11.48], [7.4, 1.48, 13.56], [5.92, 2.96, 13.56], [5.92, 0.0, 15.65], [7.4, 1.48, 15.65], [7.4, 1.48, 17.75], [8.88, 0.0, 17.75], [5.92, 0.0, 19.85], [7.4, 1.48, 19.85], [7.4, 1.46, 21.96], [5.91, 0.01, 21.93], [5.92, 8.87, 24.1], [7.42, 1.44, 24.09], [5.92, 2.96, 7.28], [7.4, 4.44, 7.26], [7.4, 4.44, 9.37], [5.92, 2.96, 9.39], [8.88, 5.92, 11.46], [7.4, 4.44, 11.48], [7.4, 4.44, 13.56], [5.92, 5.92, 13.56], [5.92, 2.96, 15.65], [7.4, 4.44, 15.65], [7.4, 4.44, 17.75], [8.88, 2.96, 17.75], [5.92, 2.96, 19.85], [7.4, 4.44, 19.84], [7.41, 4.45, 21.92], [5.94, 2.98, 21.98], [5.92, 2.96, 24.05], [7.42, 4.46, 24.26], [5.92, 5.92, 7.28], [7.4, 7.4, 7.26], [7.4, 7.4, 9.37], [5.92, 5.92, 9.39], [8.88, 8.88, 11.46], [7.4, 7.4, 11.48], [7.4, 7.4, 13.56], [5.92, 8.88, 13.56], [5.92, 5.92, 15.65], [7.4, 7.4, 15.65], [7.4, 7.4, 17.75], [8.88, 5.92, 17.75], [5.91, 5.92, 19.85], [7.4, 7.4, 19.84], [7.4, 7.4, 21.94], [5.92, 5.89, 21.95], [5.94, 5.91, 24.07], [7.41, 7.39, 23.92], [5.56, 0.36, 37.54], [7.77, 0.36, 36.13], [5.55, 0.36, 34.48], [7.77, 0.36, 32.93], [5.55, 0.35, 31.34], [7.77, 0.35, 29.75], [5.59, 0.32, 28.24], [5.37, 2.39, 26.76], [1.12, 0.36, 37.54], [3.33, 0.36, 36.13], [1.11, 0.36, 34.48], [3.33, 0.36, 32.93], [1.11, 0.35, 31.31], [3.32, 0.35, 29.78], [1.07, 0.3, 28.14], [1.26, 2.2, 26.58], [3.34, 7.02, 37.54], [5.55, 7.02, 36.13], [3.33, 7.02, 34.48], [5.55, 7.02, 32.93], [3.33, 7.01, 31.31], [5.56, 7.01, 29.74], [3.27, 6.98, 28.14], [3.5, 0.53, 26.77], [5.56, 4.8, 37.54], [7.77, 4.8, 36.13], [5.55, 4.8, 34.48], [7.77, 4.8, 32.93], [5.55, 4.8, 31.31], [7.8, 4.83, 29.75], [5.61, 4.83, 28.13], [5.18, 7.17, 26.58], [7.78, 7.02, 37.54], [1.11, 7.02, 36.13], [7.77, 7.02, 34.48], [1.11, 7.02, 32.93], [7.77, 7.02, 31.3], [1.08, 6.98, 29.75], [7.78, 7.01, 27.96], [7.63, 0.7, 26.6], [1.12, 4.8, 37.54], [3.33, 4.8, 36.13], [1.11, 4.8, 34.48], [3.33, 4.8, 32.93], [1.11, 4.79, 31.3], [3.32, 4.8, 29.75], [1.1, 4.8, 27.96], [1.17, 7.08, 26.59], [3.34, 2.58, 37.54], [5.55, 2.58, 36.13], [3.33, 2.58, 34.48], [5.55, 2.58, 32.93], [3.33, 2.58, 31.34], [5.56, 2.59, 29.78], [3.3, 2.62, 28.23], [3.68, 4.66, 26.59], [7.78, 2.58, 37.54], [1.11, 2.58, 36.13], [7.77, 2.58, 34.48], [1.11, 2.58, 32.93], [7.78, 2.58, 31.31], [1.11, 2.59, 29.74], [7.81, 2.64, 28.13], [7.71, 4.74, 26.58]], "largest_force_eV_per_A": 0.058}, "run_times": ["structure search with the learned potential PET-MAD and D3 (226 atoms): 422 s on 16 vCPUs (AMD EPYC).", "r²SCAN+rVV10 potentials and edges of a bulk crystal in our DFT code (2 atoms): 6 s on 16 vCPUs (Intel Xeon).", "HSE06 band edges of a bulk crystal in our DFT code (2 atoms): 4 s on 16 vCPUs (AMD EPYC).", "r²SCAN+rVV10 relaxation of a slab in our DFT code, 3 runs (64 to 226 atoms): 61 to 656 s each on 16 vCPUs (AMD EPYC).", "r²SCAN+rVV10 single point of a slab in our DFT code (226 atoms): 356 s on 60 vCPUs (AMD EPYC).", "r²SCAN+rVV10 single point of a slab in our DFT code, 2 runs (64 to 162 atoms): 68 to 93 s each on 16 vCPUs (AMD EPYC)."]}